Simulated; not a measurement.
{"series": "Ordered monolayers: R = octyl; bare monoclinic HfO₂(-111); 4.58 molecules per nm²", "what_changes": "the head", "about": "These values are gathered from the members' own records, and the series may have further members that aren't given here. A pair of members is compared in the methods that have both. The methods disagree on it if two put it in opposite orders, each by more than any stated margin, and it's otherwise too close to tell if one is within that margin. Signs are counted likewise. A percentage is null where the mean size is within the margin. Agreement between methods doesn't show that they're right.", "quantities": [{"quantity": "the energy of the equation, per molecule, in eV", "methods_and_checks": ["Plane-wave PAW DFT in VASP 6.6.1, at 0 K with no vibrations. rev-vdW-DF2 relaxed the structures, and r²SCAN+rVV10, optB88-vdW and BEEF-vdW are single points on those. These calculations missed our marks against measured monolayers, as their changes of work function are off by 69 to 87%, mostly too negative, and their energies are unchecked. A second, harder search of 55 random layers found a packing over 0.1 eV lower for 3 of them, by up to 0.3 eV (16%). It moved their changes of work function, which depend strongly on the packing, by about 0.14 eV (12%) on average, and by up to 1.6 eV."], "members": [{"member": "R–COOH → RCOO* + H*", "rev-vdW-DF2": -2.62, "r²SCAN+rVV10": -2.87, "optB88-vdW": -3.01, "BEEF-vdW": -2.01}, {"member": "R–NH₂ → RNH₂*", "rev-vdW-DF2": -1.62, "r²SCAN+rVV10": -1.74, "optB88-vdW": -1.95, "BEEF-vdW": -1.14}, {"member": "R–OH → RO* + H*", "note": "Protons moved as it relaxed. In each cell the molecules have given 1 to the face, where by the equation they give 2. The values are of the relaxed structure.", "rev-vdW-DF2": -1.94, "r²SCAN+rVV10": -2.11, "optB88-vdW": -2.27, "BEEF-vdW": -1.37}, {"member": "R–PO(OH)₂ → RPO₃H* + H*", "note": "A proton has passed between the cell's heads, which hold 0 and 2 acidic H, so the equation gives only their average form.", "rev-vdW-DF2": -3.21, "r²SCAN+rVV10": -3.52, "optB88-vdW": -3.56, "BEEF-vdW": -2.45}, {"member": "R–SH → RS* + H*", "note": "Protons moved as it relaxed. In each cell the molecules have given 1 to the face, where by the equation they give 2. The values are of the relaxed structure.", "rev-vdW-DF2": -1.73, "r²SCAN+rVV10": -1.9, "optB88-vdW": -2.05, "BEEF-vdW": -1.08}, {"member": "R–SO₃H → RSO₃* + H*", "rev-vdW-DF2": -2.86, "r²SCAN+rVV10": -3.17, "optB88-vdW": -3.26, "BEEF-vdW": -2.19}], "agreement": {"margin": 0.1, "all methods": {"on_each_member's_sign": {"agree": 6, "disagree": 0}, "on_each_pair's_order": {"agree": 14, "disagree": 0, "too_close_to_tell": 1}}, "r²SCAN+rVV10 against rev-vdW-DF2": {"on_each_member's_sign": {"agree": 6, "disagree": 0}, "on_each_pair's_order": {"agree": 15, "disagree": 0}, "mean_difference": -0.222, "mean_absolute_difference_as_percent_of_the_mean_size": 9.5, "mean_absolute_difference_in_changes_between_members_as_percent_of_their_mean_size": 12.1}, "optB88-vdW against rev-vdW-DF2": {"on_each_member's_sign": {"agree": 6, "disagree": 0}, "on_each_pair's_order": {"agree": 14, "disagree": 0, "too_close_to_tell": 1}, "mean_difference": -0.353, "mean_absolute_difference_as_percent_of_the_mean_size": 15.2, "mean_absolute_difference_in_changes_between_members_as_percent_of_their_mean_size": 5.0}, "BEEF-vdW against rev-vdW-DF2": {"on_each_member's_sign": {"agree": 6, "disagree": 0}, "on_each_pair's_order": {"agree": 14, "disagree": 0, "too_close_to_tell": 1}, "mean_difference": 0.623, "mean_absolute_difference_as_percent_of_the_mean_size": 26.8, "mean_absolute_difference_in_changes_between_members_as_percent_of_their_mean_size": 14.5}}}, {"quantity": "the change of work function, in eV", "methods_and_checks": ["Plane-wave PAW DFT in VASP 6.6.1, at 0 K with no vibrations. rev-vdW-DF2 relaxed the structures, and r²SCAN+rVV10, optB88-vdW and BEEF-vdW are single points on those. These calculations missed our marks against measured monolayers, as their changes of work function are off by 69 to 87%, mostly too negative, and their energies are unchecked. A second, harder search of 55 random layers found a packing over 0.1 eV lower for 3 of them, by up to 0.3 eV (16%). It moved their changes of work function, which depend strongly on the packing, by about 0.14 eV (12%) on average, and by up to 1.6 eV."], "members": [{"member": "R–COOH → RCOO* + H*", "rev-vdW-DF2": -1.55, "r²SCAN+rVV10": -1.54, "optB88-vdW": -1.54, "BEEF-vdW": -1.43}, {"member": "R–NH₂ → RNH₂*", "rev-vdW-DF2": -2.72, "r²SCAN+rVV10": -2.74, "optB88-vdW": -2.73, "BEEF-vdW": -2.7}, {"member": "R–OH → RO* + H*", "note": "Protons moved as it relaxed. In each cell the molecules have given 1 to the face, where by the equation they give 2. The values are of the relaxed structure.", "rev-vdW-DF2": -1.5, "r²SCAN+rVV10": -1.46, "optB88-vdW": -1.5, "BEEF-vdW": -1.42}, {"member": "R–PO(OH)₂ → RPO₃H* + H*", "note": "A proton has passed between the cell's heads, which hold 0 and 2 acidic H, so the equation gives only their average form.", "rev-vdW-DF2": -1.41, "r²SCAN+rVV10": -1.37, "optB88-vdW": -1.41, "BEEF-vdW": -1.29}, {"member": "R–SH → RS* + H*", "note": "Protons moved as it relaxed. In each cell the molecules have given 1 to the face, where by the equation they give 2. The values are of the relaxed structure.", "rev-vdW-DF2": -0.72, "r²SCAN+rVV10": -0.68, "optB88-vdW": -0.72, "BEEF-vdW": -0.66}, {"member": "R–SO₃H → RSO₃* + H*", "rev-vdW-DF2": -0.69, "r²SCAN+rVV10": -0.61, "optB88-vdW": -0.68, "BEEF-vdW": -0.55}], "agreement": {"margin": 0.3, "all methods": {"on_each_member's_sign": {"agree": 6, "disagree": 0}, "on_each_pair's_order": {"agree": 11, "disagree": 0, "too_close_to_tell": 4}}, "r²SCAN+rVV10 against rev-vdW-DF2": {"on_each_member's_sign": {"agree": 6, "disagree": 0}, "on_each_pair's_order": {"agree": 11, "disagree": 0, "too_close_to_tell": 4}, "mean_difference": 0.0317, "mean_absolute_difference_as_percent_of_the_mean_size": 2.7, "mean_absolute_difference_in_changes_between_members_as_percent_of_their_mean_size": 4.6}, "optB88-vdW against rev-vdW-DF2": {"on_each_member's_sign": {"agree": 6, "disagree": 0}, "on_each_pair's_order": {"agree": 11, "disagree": 0, "too_close_to_tell": 4}, "mean_difference": 0.00167, "mean_absolute_difference_as_percent_of_the_mean_size": 0.3, "mean_absolute_difference_in_changes_between_members_as_percent_of_their_mean_size": 1.0}, "BEEF-vdW against rev-vdW-DF2": {"on_each_member's_sign": {"agree": 6, "disagree": 0}, "on_each_pair's_order": {"agree": 11, "disagree": 0, "too_close_to_tell": 4}, "mean_difference": 0.09, "mean_absolute_difference_as_percent_of_the_mean_size": 6.3, "mean_absolute_difference_in_changes_between_members_as_percent_of_their_mean_size": 6.4}}}]}